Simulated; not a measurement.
{"formula": "Tl2CuVS4", "space_group": "Fddd", "property": "orbital make-up of the electronic states", "method": {"name": "r²SCAN+rVV10, with Löwdin's projections of the states", "program": "our DFT code", "known_error": "In our tests on 61 crystals, our DFT code and VASP agreed within 0.05 eV on a centre and 1 point on a share nine times in ten, but another choice of orbitals often changes a share by 10 to 60% of itself, and typically moves a centre by 0.1 eV, or by 0.3 for an early metal's d and 0.7 for a metal's p."}, "notes": ["Our DFT code projects the states on free atoms' orbitals, made orthogonal by Löwdin's method, and our own script averages over energy, so counts and shares are approximate.", "A shell's centre is the mean energy of the middle 80% of its filled states, over all its element's atoms, and its marks are the means around their 10% and 90% points. Its count includes its share of the bonds, so a formally empty shell has one too.", "Energies are from the valence-band top, and states are counted down to −12 eV, or −17 for Tl 6s, Tl 6p, V 3d and S 3p. A shell may have gaps between its marks, so its centre is a mean and needn't be a level. Weight in a distant band can pull a mark far out, and the centre too.", "The shares of the highest filled and the lowest empty state are means over any states that are degenerate with them. Those within 0.3 eV can differ, since a flatter band nearby can outweigh that state.", "The rest of the states lies in shells that aren't named, such as most elements' outer s, or in no orbital, as between the atoms. Most metals' empty p shells aren't projected on, so their neighbours' counts and shares take in part of that weight.", "These states are calculated without spin–orbit coupling, which would split Tl 6p.", "The remaining notes are on the crystal's structure and ground state.", "r²SCAN+rVV10 puts Cu's and Ag's filled d levels too high, so such a compound's gap is typically 0.6 to 1.1 eV too narrow, and can close."], "values": {"filled_shells": {"Tl 6s": {"electrons_per_atom": 1.9, "centre_eV": -4.27, "lower_mark_eV": -5.8, "upper_mark_eV": -1.5}, "Tl 6p": {"electrons_per_atom": 0.9, "centre_eV": null, "lower_mark_eV": null, "upper_mark_eV": -0.9}, "Cu 3d": {"electrons_per_atom": 9.6, "centre_eV": -2.26, "lower_mark_eV": -3.7, "upper_mark_eV": -0.6}, "V 3d": {"electrons_per_atom": 3.8, "centre_eV": -2.66, "lower_mark_eV": null, "upper_mark_eV": -1.1}, "S 3p": {"electrons_per_atom": 4.6, "centre_eV": -2.65, "lower_mark_eV": -4.7, "upper_mark_eV": -0.6}}, "shares_within_0.3_eV_of_the_valence_band_top_percent": {"S 3p": 60, "Cu 3d": 27, "Tl 6s": 4, "V 3d": 3, "Tl 6p": 3, "the rest": 2}, "shares_within_0.3_eV_of_the_conduction_band_bottom_percent": {"V 3d": 67, "Tl 6p": 14, "S 3p": 13, "Cu 3d": 2, "the rest": 3}, "shares_of_the_highest_filled_state_percent": {"S 3p": 63, "Cu 3d": 26, "Tl 6s": 5, "V 3d": 3, "Tl 6p": 1, "the rest": 2}, "shares_of_the_lowest_empty_state_percent": {"V 3d": 71, "Tl 6p": 17, "S 3p": 8, "Cu 3d": 1, "the rest": 2}}, "structure": {"origin_choice": 2, "cell": {"a": 5.366, "b": 13.046, "c": 21.864}, "sites": [["Tl", "16g", 0.125, 0.125, 0.4462], ["Cu", "8a", 0.125, 0.125, 0.125], ["V", "8b", 0.125, 0.125, 0.625], ["S", "32h", 0.1048, 0.2788, 0.9323]], "relaxed_in": "r²SCAN+rVV10", "starting_structure": "a guess, made by putting other elements into another crystal's structure, and relaxing or resizing it with learned potentials"}, "ground_state": {"method": "r²SCAN+rVV10", "program": "our DFT code", "energy_above_hull_meV_per_atom": 0, "magnetic_order": "none"}, "notes_on_the_results": {"notes": ["Part of Tl 6p lies far down, among the s bands, which pull its lower mark down to −12.7 eV, and can pull its centre too, which comes out at −4.84 eV, so neither is given as a value.", "Part of V 3d lies far down, among the s bands, which pull its lower mark down to −6.6 eV, so that isn't given as a value."]}, "run_times": {"this_property": ["Our DFT code, r²SCAN+rVV10 single point with density of states (16 atoms, 5×5×5 k-mesh, 12×12×12 k-mesh for the density of states): 1.9 min on 16 vCPUs (Intel Xeon)."]}}